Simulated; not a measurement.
{"formula": "Fr6At2Br3", "space_group": "C2/m", "property": "relaxed structure and formation energy", "method": {"name": "r²SCAN+rVV10", "program": "our DFT code", "known_error": "On compounds with a large volume per atom in our tests, it missed measured formation enthalpies by 0.06 eV per atom and volumes by 1.7% on average."}, "notes": ["A learned potential took the relaxation's first steps, and DFT finished it. No distortion of lower symmetry was looked for, except any that an order of spins or orbitals brings, so the crystal may be unstable against one.", "The values with spin–orbit coupling rest on a further run, with no atom moved and the spins started along c. All the others leave it out. In our tests on six compounds, our DFT code and VASP differed by 0.01 eV per atom on average in the coupling's effect on the formation energy.", "The hull is built from a list of measured and predicted phases of these elements, in the same method. Most of those were relaxed by a learned potential and then loosely by DFT, which in a few left the potential's cell as it was.", "The states at the Fermi level are averaged over about 0.1 eV.", "A label such as Fr1 counts that element's sites, in the structure's order.", "Nearly all the compounds of At and Fr from which the hull is built are copies of like elements' compounds, so a missing competing phase is likelier than usual.", "Spin–orbit coupling, left out unless a result names it, is strong in At. In our r²SCAN tests it raised four astatides' formation energies by 0.2 eV per At atom, lowered KAtF₄'s by as much, and narrowed the astatides' gaps by up to 0.9 eV.", "Astatine and francium have no stable isotopes, so this crystal is radioactive."], "caution": "Some of these results are doubtful; see the notes after them.", "values": {"formation_energy_eV_per_atom": -1.577, "energy_above_hull_meV_per_atom": 76, "band_gap_eV": 0.0, "states_at_fermi_level_per_eV_per_atom": 0.19, "unenhanced_sommerfeld_coefficient_mJ_per_K2_per_mol_of_atoms": 0.44, "density_g_per_cm3": 4.99, "volume_Å3_per_atom": 60.46, "magnetic_order": "ferromagnetic", "kind_of_order_is_decided_in_this_method": false, "net_moment_μB_per_formula_unit": 0.79, "formation_energy_with_spin_orbit_eV_per_atom": -1.542, "band_gap_with_spin_orbit_eV": 0.0, "states_at_fermi_level_with_spin_orbit_per_eV_per_atom": 0.19, "dimensions_of_bonding": 3, "is_polar": false, "nearest_neighbours_Å": {"Fr–Br": 3.69, "Fr–At": 3.95}, "neighbours": {"Fr1": "3 Br (2 at 3.72 and 1 at 3.77 Å) and 2 At at 3.95 Å [FrBr₃At₂ square pyramid]", "Fr2": "3 Br (2 at 3.69 and 1 at 3.73 Å) and 2 At at 3.96 Å [FrBr₃At₂ square pyramid]", "At": "6 Fr (2 at 3.95 and 4 at 3.96 Å)", "Br1": "6 Fr (4 at 3.69 and 2 at 3.77 Å)", "Br2": "6 Fr (2 at 3.69, 2 at 3.72 and 2 at 3.73 Å)"}, "lowest_mixture_of_other_formulas": [{"formula": "FrBr", "space_group": "Pm-3m", "share_of_atoms": 0.545, "formation_energy_eV_per_atom": -1.992, "structure_is_by_analogy": true}, {"formula": "FrAt", "space_group": "Pm-3m", "share_of_atoms": 0.364, "formation_energy_eV_per_atom": -1.557, "structure_is_by_analogy": true}, {"formula": "Fr", "share_of_atoms": 0.091}], "energy_above_that_mixture_meV_per_atom": 76}, "structure": {"cell": {"a": 9.341, "b": 16.161, "c": 9.352, "beta": 109.59}, "sites": [["Fr", "4i", 0.2662, 0, 0.2735], ["Fr", "8j", 0.249, 0.1621, 0.7313], ["At", "4g", 0, 0.1652, 0], ["Br", "2c", 0, 0, 0.5], ["Br", "4h", 0, 0.3284, 0.5]], "relaxed_in": "r²SCAN+rVV10", "before_relaxation": {"source": "a guess, made by putting other elements into another crystal's structure, with its cell estimated from like compounds, by learned potentials and a fit to DFT's volumes", "space_group": "C2/m", "cell": {"a": 9.712, "b": 16.99, "c": 9.568, "beta": 109.93}, "sites": [["Fr", "4i", 0.2317, 0, 0.2761], ["Fr", "8j", 0.2248, 0.1815, 0.7188], ["At", "4g", 0, 0.1683, 0], ["Br", "2c", 0, 0, 0.5], ["Br", "4h", 0, 0.346, 0.5]]}}, "notes_on_the_results": {"notes": ["The formation energy is relative to bcc Fr (a calculated form, as the solid has never been made), solid At₂ (a calculated form, as the solid has never been made) and solid Br₂.", "Another structure of this formula, one built by analogy with a form of Cs₆I₂Br₃, in space group C2/m too but with its atoms arranged differently, lies 9 meV per atom above the crystal.", "The magnetic order is undecided, since no order with opposed spins was tried. DFT often gives a metal weak moments that the real one lacks, so this one's may not be real.", "It has no gap, as the valence and conduction bands overlap, by at least 0.37 eV.", "With spin–orbit coupling it has no gap, as the valence and conduction bands, of both spins together, overlap by at least 0.36 eV. Without it there is none, as they overlap by at least 0.37 eV. The two overlaps come from different k-points, so a change in them needn't all be the coupling's."]}, "run_times": {"relaxation_and_ground_state": ["The learned potential PET-MAD, first guess at the structure, which DFT may not use (11 atoms): 19 s on 4 vCPUs (AMD EPYC).", "Our DFT code, r²SCAN+rVV10 single point (11 atoms, 16 k-points, spin-polarised): 3.6 min on 4 vCPUs (Intel Xeon).", "Our DFT code, r²SCAN+rVV10 single point, 3 runs (11 atoms, 63 k-points, light settings): from 26 s to 88 s (both of those: spin-polarised) on 16 vCPUs (Intel Xeon), summing to 2.4 min.", "Our DFT code, r²SCAN+rVV10 relaxation, 4 runs (11 atoms): from 1.9 min (135 k-points, 2 steps) to 22 min (63 k-points, spin-polarised, 21 steps) on 16 vCPUs (Intel Xeon), summing to 35 min.", "Our DFT code, r²SCAN+rVV10 single point with band energies, 7 runs (11 atoms, 135 k-points, spin-polarised): from 1.8 min (bands at 23 k-points) to 3.4 min (bands at 94 k-points) on 16 vCPUs (Intel Xeon), summing to 18 min.", "Our DFT code, r²SCAN+rVV10 single point with density of states (11 atoms, 36 k-points, 288-point k-mesh for the density of states, spin-polarised): 2.4 min on 16 vCPUs (Intel Xeon).", "Our DFT code, r²SCAN+rVV10+SOC single point with density of states (11 atoms, 36 k-points, 288-point k-mesh for the density of states): 20 min on 16 vCPUs (Intel Xeon).", "Our DFT code, r²SCAN+rVV10+SOC single point with band energies (11 atoms, 36 k-points, bands at 17 k-points): 5.8 min on 16 vCPUs (Intel Xeon).", "Together these used 23 vCPU-hours."]}}